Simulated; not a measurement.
{"formula": "GdO(OH)", "space_group": "P2_1/m", "property": "refractive index and optical absorption", "method": {"name": "r²SCAN by independent particles, moved to HSE06's gap, without excitons, local fields, phonons or spin–orbit coupling", "program": "dft", "known_error": "We have no test on magnets, and in our tests on 54 other crystals with direct gaps over 1.2 eV, it missed the refractive index measured below the gap by 3% on average."}, "notes": ["In a magnet one shift for all transitions is crude, and those within an ion's own shell, which colour many such crystals, are missing. r²SCAN misplaces the f levels of Gd, so the transitions from or to them are unreliable.", "The remaining notes are on the crystal's structure and ground state.", "The gap in r²SCAN is typically 20 to 30% too narrow, by our tests.", "r²SCAN can choose the wrong magnetic order, or give one to a crystal that really has none."], "values": {"refractive_index_at_long_wavelengths": 1.88, "electronic_permittivity": 3.53, "refractive_index_at_589_nm": 1.91, "refractive_index_at_589_nm_by_polarisation": {"perpendicular to the ab plane": 1.87, "along b": 1.92, "along a": 1.93}, "birefringence_at_long_wavelengths": 0.051, "birefringence_at_589_nm": 0.053, "abbe_number": 47, "onset_of_direct_absorption_at_1_per_μm_eV": 5.98, "onset_above_band_gap_eV": 0.47, "onset_of_direct_absorption_at_10_per_μm_eV": 6.2, "direct_absorption_at_589_nm_per_μm": 0, "efficiency_of_an_ideal_solar_cell_0.5_μm_thick_by_direct_absorption_percent": 0.0}, "structure": {"cell": {"a": 4.342, "b": 3.711, "c": 6.079, "beta": 108.7}, "sites": [["Gd", "2e", 0.1673, 0.25, 0.31], ["O", "2e", 0.7357, 0.25, 0.4528], ["O", "2e", 0.7467, 0.25, 0.9387], ["H", "2e", 0.5198, 0.25, 0.9252]], "relaxed_in": "r²SCAN", "starting_structure": "a guess, made by putting other elements into another crystal's structure, and relaxing or resizing it with learned potentials"}, "ground_state": {"method": "r²SCAN", "program": "dft", "energy_above_hull_meV_per_atom": 0, "magnetic_order": "antiferromagnetic"}, "notes_on_the_results": {"notes": ["Every transition is moved up by 1.15 eV, which makes the least direct gap 5.59 eV, as in HSE06. The band gap in HSE06 is 5.51 eV, and without phonons nothing is absorbed between the two.", "The transition across r²SCAN's least direct gap, at Γ, is weak: its Kane energy 2|p|²/m is 0.40 eV, as a mean over polarisations. The first transition at that point whose mean Kane energy is 1 eV or more lies 0.39 eV higher.", "Direct absorption that is under 1 per μm, but can still matter in a thick piece, begins at the least direct gap of 5.59 eV.", "Some polarisation reaches 1 per μm at 5.68 eV, and at 6.13 eV all of them do, a spread of 0.45 eV. The first polarisation lies at 8° from a and the last along c, 82° apart.", "Up to 13 eV, the mean ε₂, smoothed by 0.1 eV, has peaks of 4.1 at 9.8 eV and 5.5 at 11.8 eV.", "The onsets share the error of HSE06's gap. In our tests on crystals other than halides to which it gave 4 to 6 eV, HSE06 missed 14 measured band gaps by 0.4 eV on average, nearly always too narrow, and 28 edges of absorption by as much, either way.", "The remaining notes are on the crystal's structure and ground state.", "The crystal's relaxation began in space group P2_1 with 8 atoms in the primitive cell, and ended within 0.03 Å of the higher symmetry of space group P2_1/m."]}, "run_times": {"this_property": ["HSE06 single point with band energies (8 atoms, 75 k-points, bands at 9 k-points, spin-polarised): 36 s on 16 vCPUs (Intel Xeon).", "r²SCAN single point with independent-particle optics (8 atoms, 400 k-points, 200-point k-mesh for the optics, 77 bands, k·p interpolation between the k-points, spin-polarised): 65 s on 16 vCPUs (Intel Xeon).", "r²SCAN single point with independent-particle optics (8 atoms, 400 k-points, 1 k-point for the optics, 38 empty bands, spin-polarised): 77 s on 16 vCPUs (Intel Xeon).", "Together these used 47 vCPU-minutes."]}}